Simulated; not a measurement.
{"reaction": "WF6 + AlH3 → WHF5 + AlH2F", "what": "Exchange of ligands in the gas: F on W changes places with H on the Al of AlH3.", "about": "One reaction of two uncharged molecules in the gas. The first is a precursor for atomic layer or chemical vapour deposition, a fragment of one or the product of its earlier exchanges, and the other a co-reactant, etchant, by-product or radical that it may meet. Such reactions run where doses overlap, and are only analogues of those on a surface. The reaction was listed by rule, so the same pair may react faster in another way, and its molecules may never have been made. Each is taken as a monomer, though some, such as BH3 and many of Al's, dimerise. Formulas show which atoms are joined, and no multiple bonds.", "method": {"program": "PySCF 2.15.1, in Gaussian basis sets with density fitting. Elements beyond Kr have scalar-relativistic core potentials, and lighter ones no relativity.", "search": "The learned potential OrbMol-v2 searched each molecule's shapes, conformers and spins. It sought the path from random guesses with the bonds half made, and by drawing the free molecules together, and followed each saddle down on both sides. Isomers of one complex are taken to interconvert freely.", "structures": "The lowest few forms of each molecule and the lowest path's saddles were relaxed in ωB97X-D3(BJ), in def2-TZVP with def2-SVP on C and H. So were that path's intermediates, and the reactants' complex and the deepest one where the potential binds them by over 34 kJ/mol, in one whole spin. That functional also gave the harmonic vibrations (by finite differences), the dipoles, the Mayer bond orders and the Hirshfeld charges, whose free atoms are spherical, spin-restricted Hartree–Fock ones.", "energies": "Single points on those structures in def2-TZVPD, with no counterpoise correction. ωB97M-V is the main method, and each molecule has the spin that is lowest in it. Open shells are unrestricted, and so is a singlet saddle, pair's complex or molecule with a partly filled d shell, where ωB97X-D3(BJ) finds that lower. Those states were tested for stability only in that functional, from which the others start. The d⁰ molecules of Cr, Ru and Os were tested too, unless a doubt says otherwise, but are taken as open shells only where all four functionals prefer that by 8 kJ/mol or more, since exact exchange favours it. Other singlet molecules are restricted and untested. r²SCAN has no exact exchange, and usually puts barriers too low. Spin–orbit coupling is left out, but for the levels of free O, OH and halogen atoms, which are from separate first-order PBE0 runs in our DFT code.", "CCSD(T)": "On restricted Hartree–Fock orbitals with a frozen core, in def2-TZVPP, plus MP2's change on going to def2-QZVPP. It isn't extrapolated to a complete basis. Transition metals' outer s and p shells, and the d shells of Ga to Br and In to I, are correlated in these valence bases with no counterpoise correction, which overbinds their saddles and complexes (by up to 26 kJ/mol, or 39%, in a few tests in MP2).", "thermal_terms": "Ideal gases at 1 bar, of rigid rotors with unscaled harmonic vibrations, each in one conformer. The entropy of modes under about 100 cm⁻¹ is damped by Grimme's formula. All the methods share these terms.", "rates": "Transition-state theory from the free reactants over each saddle, with Eckart's tunnelling. That is in series with their meeting, as hard spheres 5 Å across, and with the products' parting, by detailed balance with such a meeting (or for a single product, with its falling apart at kT/h). They're forward rates, in the limit of high pressure, with any complex in a steady state. An error of 10 kJ/mol changes one eightfold at 300 °C. The shared entropies' error can be tenfold too, and isn't in the spread."}, "known_errors": ["Against measurements on small molecules, ωB97M-V missed three of our five marks. Its reaction enthalpies are off by 7 kJ/mol on average (8%) in 27 cases with no transition metal, which passed, and by 20 (24%) in 14 with one, which missed. Its 16 rates of abstraction are off threefold on average, which passed. Its 12 other rates are off twentyfold, and their changes between like cases by 106%, which missed. The worst are its only two of transition metals: Ti(NMe2)4 with NH3 is ten million times too slow, for no known reason, and Fe(CO)4 with H2, which changes spin, 20,000 times too fast. Its 20 activation energies are off by 7 kJ/mol (42%), which missed. In that order CCSD(T), which lacks that Ti case, is off by 6%, 16%, elevenfold, eightfold and 21%. Four more cases have no calculated rate. Nearly all the rates are of silanes and germanes, and none is of Mo, W, Ru, Rh or Ir, nor of an exchange between centres, a silylation, an addition to an oxo or a transfer of O.", "In 47 random cases with a rate, most of them small, a separate search from other random starts gave one over ten times higher in 1 (2%), by 300,000 times, and over ten times lower in 2.", "DFT refines only the potential's lowest saddle for a stage, unless that fails. "], "molecules": {"WF6": {"spin": "singlet", "reacting_bonds": ["W–F 1.84 Å, order 1.09"], "charges_e": ["W +0.99"], "dipole_D": 0.0, "symmetry_number": 24}, "AlH3": {"spin": "singlet", "reacting_bonds": ["Al–H 1.59 Å, order 0.95"], "charges_e": ["Al +0.49"], "dipole_D": 0.0, "symmetry_number": 6}, "WHF5": {"spin": "singlet", "reacting_bonds": ["W–H 1.71 Å, order 0.95"], "charges_e": ["W +0.91"], "dipole_D": 0.73, "symmetry_number": 1}, "AlH2F": {"spin": "singlet", "reacting_bonds": ["Al–F 1.66 Å, order 1.08"], "charges_e": ["Al +0.61"], "dipole_D": 1.37, "symmetry_number": 2}}, "reaction_enthalpy_at_298_K_kJ_mol": {"ωB97M-V": -18.1, "PW6B95-D3(BJ)": -17.0, "PBE0-D3(BJ)": -13.3, "r²SCAN-D4": -4.0, "CCSD(T)": -24.2, "range": "20.2 kJ/mol, 132% of their mean size", "signs": "agree"}, "of_which_zero_point_kJ_mol": 5.2, "reaction_entropy_at_298_K_J_mol_K": 50.5, "ωB97M-V_reaction_free_energy_at_1_bar_kJ_mol": {"100 °C": -36.6, "200 °C": -41.1, "300 °C": -45.3, "400 °C": -49.5}, "paths": [{"whole_spin": "singlet", "tries": 192, "path": "The lowest found. A lower one may exist.", "stages": [{"saddle_between": "the reactants' complex and an intermediate with both the old and the new bonds, by descents in DFT", "imaginary_mode_cm-1": "203i", "enthalpy_over_the_free_reactants_at_298_K_kJ_mol": {"ωB97M-V": 2.8, "PW6B95-D3(BJ)": -2.1, "PBE0-D3(BJ)": 1.7, "r²SCAN-D4": -5.2, "CCSD(T)": 0.4, "range": "8.0 kJ/mol, of values near zero", "signs": "differ"}, "of_which_zero_point_kJ_mol": 7.9, "entropy_at_298_K_J_mol_K": -121.1, "parting": ["W–F 1.94 Å, order 0.71", "Al–H 1.60 Å, order 0.84"], "forming": ["W–H 2.90 Å, order 0.13", "Al–F 2.01 Å, order 0.30"], "charge_on_the_first_reactants_atoms_e": 0.19, "structure_Å": "W 0.00 0.00 0.00; F 1.83 0.63 0.09; F -0.42 1.76 -0.16; F -0.84 -0.05 1.62; F -1.59 -0.65 -0.62; F 0.44 -0.19 -1.77; F 0.76 -1.60 0.45; Al 2.48 1.64 1.69; H 3.68 0.72 2.16; H 1.04 1.36 2.34; H 2.71 3.08 1.06"}, {"saddle_between": "an intermediate with both the old and the new bonds and the products' complex, by descents in DFT", "imaginary_mode_cm-1": "188i", "enthalpy_over_the_free_reactants_at_298_K_kJ_mol": {"ωB97M-V": -55.2, "PW6B95-D3(BJ)": -63.6, "PBE0-D3(BJ)": -52.6, "r²SCAN-D4": -54.8, "CCSD(T)": -60.7, "range": "11.0 kJ/mol, 19% of their mean size", "signs": "agree"}, "of_which_zero_point_kJ_mol": 15.4, "entropy_at_298_K_J_mol_K": -139.1, "parting": ["W–F 2.20 Å, order 0.35", "Al–H 2.01 Å, order 0.17"], "forming": ["W–H 1.74 Å, order 0.76", "Al–F 1.75 Å, order 0.73"], "other_bonds_between_the_two": ["W–Al 3.02 Å, order 0.13", "F–Al 2.44 Å, order 0.13"], "charge_on_the_first_reactants_atoms_e": -0.14, "structure_Å": "W 0.00 0.00 0.00; F 0.20 0.79 -1.65; F 1.81 -0.34 -0.20; F -0.14 -1.80 0.29; F -1.69 -0.24 -0.74; F 0.25 1.77 0.62; F 0.87 -0.19 2.01; Al -0.17 0.94 2.87; H -1.36 0.24 3.62; H -1.16 0.23 1.27; H 0.51 2.28 3.29"}], "lowest_complexes_found": [{"what": "the products' complex", "enthalpy_over_the_free_reactants_at_298_K_kJ_mol": {"ωB97M-V": -179.6, "PW6B95-D3(BJ)": -183.0, "PBE0-D3(BJ)": -176.2, "r²SCAN-D4": -168.0, "range": "15.0 kJ/mol, 8% of their mean size", "signs": "agree"}, "entropy_at_298_K_J_mol_K": -124.2, "parting": ["W–F 3.89 Å, order 0.00", "Al–H 3.39 Å, order 0.00"], "forming": ["W–H 1.69 Å, order 0.91", "Al–F 1.64 Å, order 1.13"], "other_bonds_between_the_two": ["W–Al 2.92 Å, order 0.19", "W–H 1.80 Å, order 0.61", "F–Al 1.76 Å, order 0.70"], "charge_on_the_first_reactants_atoms_e": -0.34}, {"what": "an intermediate with both the old and the new bonds", "enthalpy_over_the_free_reactants_at_298_K_kJ_mol": {"ωB97M-V": -73.9, "PW6B95-D3(BJ)": -82.2, "PBE0-D3(BJ)": -75.0, "r²SCAN-D4": -80.4, "range": "8.3 kJ/mol, 11% of their mean size", "signs": "agree"}, "entropy_at_298_K_J_mol_K": -130.9, "parting": ["W–F 2.15 Å, order 0.40", "Al–H 1.77 Å, order 0.31"], "forming": ["W–H 1.81 Å, order 0.61", "Al–F 1.77 Å, order 0.66"], "other_bonds_between_the_two": ["W–Al 3.01 Å, order 0.17"], "charge_on_the_first_reactants_atoms_e": -0.09}, {"what": "the reactants' complex", "enthalpy_over_the_free_reactants_at_298_K_kJ_mol": {"ωB97M-V": -17.4, "PW6B95-D3(BJ)": -19.3, "PBE0-D3(BJ)": -16.9, "r²SCAN-D4": -21.5, "range": "4.6 kJ/mol, 25% of their mean size", "signs": "agree"}, "entropy_at_298_K_J_mol_K": -98.5, "parting": ["W–F 1.89 Å, order 0.82", "Al–H 1.59 Å, order 0.94"], "forming": ["W–H 3.74 Å, order 0.00", "Al–F 2.14 Å, order 0.20"], "charge_on_the_first_reactants_atoms_e": 0.22}]}], "rates": {"°C": [100, 200, 300, 400], "log10_rate_constant_cm3_per_molecule_and_s": {"ωB97M-V": [-13.2, -13.0, -12.8, -12.7], "PW6B95-D3(BJ)": [-12.5, -12.5, -12.4, -12.3], "PBE0-D3(BJ)": [-13.0, -12.9, -12.7, -12.6], "r²SCAN-D4": [-12.1, -12.1, -12.1, -12.1], "CCSD(T)": [-12.9, -12.7, -12.6, -12.5], "range": [1.1, 0.9, 0.7, 0.6]}, "ωB97M-V_log10_chance_per_collision": [-3.8, -3.7, -3.5, -3.5], "ωB97M-V_limited_at_300_°C_by": "a saddle", "ωB97M-V_tunnelling_factor_at_the_highest_saddle": [1.0, 1.0, 1.0, 1.0]}, "doubts": ["Some of these results are doubtful; see the notes after them."], "notes_on_the_results": {"doubts": ["Its highest saddle lies below the free reactants in electronic energy, where transition-state theory overstates the rate. No barrier was sought on the way into the complex before it.", "At 100 °C and 1 bar a complex's free energy in ωB97M-V is 96 kJ/mol under both the free reactants' and the products'. So once collisions have cooled it the pair can be held there, and the products may come far more slowly than this rate, which counts only free reactants."]}, "run_times": ["search over shapes, conformers and spins, with the learned potential OrbMol-v2, 4 runs (4 to 7 atoms): 10 to 25 s each on 4 vCPUs (AMD EPYC, Intel Xeon).", "ωB97X-D3(BJ) relaxations and vibrations, and single points in four functionals, in PySCF, 2 runs (7 atoms): 213 to 278 s each on 8 vCPUs (AMD EPYC, Intel Xeon).", "ωB97X-D3(BJ) relaxations and vibrations, and single points in four functionals, in PySCF, 2 runs (4 atoms): 15 to 22 s each on 4 vCPUs (AMD EPYC).", "search for a reaction's path, with the learned potential OrbMol-v2, 2 runs (11 atoms): 224 to 437 s each on 16 vCPUs (AMD EPYC).", "ωB97X-D3(BJ) saddle search and vibrations, and single points in four functionals, in PySCF, 2 runs (11 atoms): 1,722 to 1,961 s each on 8 vCPUs (AMD EPYC).", "ωB97X-D3(BJ) relaxation of a complex, its vibrations, and single points in four functionals, in PySCF, 3 runs (11 atoms): 964 to 985 s each on 8 vCPUs (AMD EPYC, Intel Xeon).", "CCSD(T) in a triple-zeta basis, and MP2 in that and a quadruple-zeta one, in PySCF, 3 runs (7 to 11 atoms): 630 to 1,722 s each on 16 vCPUs (AMD EPYC).", "CCSD(T) in a triple-zeta basis, and MP2 in that and a quadruple-zeta one, in PySCF, 2 runs (4 atoms): 7 to 49 s each on 4 vCPUs (AMD EPYC).", "CCSD(T) in a triple-zeta basis, and MP2 in that and a quadruple-zeta one, in PySCF (7 atoms): 506 s on 8 vCPUs (Intel Xeon)."]}